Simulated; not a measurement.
{"formula": "SiS2", "space_group": "P2_1/c", "property": "orbital make-up of the electronic states", "method": {"name": "r²SCAN+rVV10, with Löwdin's projections of the states", "program": "our DFT code", "known_error": "In our tests on 61 crystals, our DFT code and VASP agreed within 0.05 eV on a centre and 1 point on a share nine times in ten, but another choice of orbitals often changes a share by 10 to 60% of itself, and typically moves a centre by 0.1 eV, or by 0.3 for an early metal's d and 0.7 for a metal's p."}, "notes": ["Our DFT code projects the states on free atoms' orbitals, made orthogonal by Löwdin's method, and our own script averages over energy, so counts and shares are approximate.", "A shell's centre is the mean energy of the middle 80% of its filled states, over all its element's atoms, and its marks are the means around their 10% and 90% points. Its count includes its share of the bonds, so a formally empty shell has one too.", "Energies are from the valence-band top, and states are counted down to −17 eV. A shell may have gaps between its marks, so its centre is a mean and needn't be a level. Weight in a distant band can pull a mark far out, and the centre too.", "The shares of the highest filled and the lowest empty state are means over any states that are degenerate with them. Those within 0.3 eV can differ, since a flatter band nearby can outweigh that state.", "The remaining notes are on the crystal's structure and ground state.", "A crystal with this formula and space group has been made, but this one began from another, predicted structure, and needn't have the same arrangement of atoms.", "The gap in r²SCAN+rVV10 is typically 20 to 30% too narrow, by our tests."], "caution": "Some of these results are doubtful; see the notes after them.", "values": {"filled_shells": {"Si 3p": {"electrons_per_atom": 2.2, "centre_eV": null, "lower_mark_eV": null, "upper_mark_eV": -2.1}, "S 3p": {"electrons_per_atom": 4.5, "centre_eV": -2.3, "lower_mark_eV": -5.7, "upper_mark_eV": -0.4}}, "shares_within_0.3_eV_of_the_valence_band_top_percent": {"S 3p": 97, "Si 3p": 1, "the rest": 2}, "shares_within_0.3_eV_of_the_conduction_band_bottom_percent": {"S 3p": 33, "Si 3p": 25, "the rest": 42}, "shares_of_the_highest_filled_state_percent": {"S 3p": 98, "the rest": 2}, "shares_of_the_lowest_empty_state_percent": {"S 3p": 31, "Si 3p": 27, "the rest": 41}}, "structure": {"cell": {"a": 6.073, "b": 16.091, "c": 5.876, "beta": 101.71}, "sites": [["Si", "4e", 0.1227, 0.0642, 0.1226], ["Si", "4e", 0.365, 0.1947, 0.3569], ["S", "4e", 0.0074, 0.047, 0.758], ["S", "4e", -0.0112, 0.6797, 0.2608], ["S", "4e", 0.4905, 0.1953, 0.7248], ["S", "4e", 0.4764, 0.0787, 0.2447]], "relaxed_in": "r²SCAN+rVV10", "starting_structure": "a guess, made by putting other elements into another crystal's structure, and relaxing or resizing it with learned potentials"}, "ground_state": {"method": "r²SCAN+rVV10", "program": "our DFT code", "energy_above_hull_meV_per_atom": 0, "magnetic_order": "none"}, "notes_on_the_results": {"notes": ["Part of Si 3p lies far down, among the s bands, which pull its lower mark down to −13.2 eV, and can pull its centre too, which comes out at −6.50 eV, so neither is given as a value.", "The rest of the states lies in shells that aren't named, such as most elements' outer s, or in no orbital, as between the atoms. At the conduction-band bottom it is so large that the named shells are a poor description."]}, "run_times": {"this_property": ["Our DFT code, r²SCAN+rVV10 single point with density of states (24 atoms, 75 k-points, 400-point k-mesh for the density of states): 39 s on 16 vCPUs (AMD EPYC)."]}}